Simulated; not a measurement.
{"material": "R-3m Sb(0001) on I-42d SiO₂(101)", "family": "metals on semiconductors and insulators", "design": {"substrate": "SiO2 I-42d", "film": "Sb", "fit": 1}, "method": "One abrupt interface between two stoichiometric slabs in vacuum, at 0 K, with the film strained to the substrate. Indices are on the axes of each space group's standard setting. Each crystal was relaxed beforehand in r²SCAN+rVV10 in VASP. The learned potential PET-MAD ranked its faces and endings, and with D3 chose the arrangement, and but for magnetic metals and some other magnets set the film's thinning and inner displacements and each slab's far face, which DFT holds as they are. r²SCAN+rVV10 in our DFT code (PAW, 480 eV, dipole correction) relaxed up to 6 Å on each side of the interface, and the same atoms of each slab alone, for up to three pairs of endings. The values are those of the pair with the highest work of separation less the cost of its two cuts, which is the potential's less what the bare slabs gain in DFT. That pair's bare substrate is then looked up in a table, made once beforehand, of the slabs that this library's calculations relaxed for the same cut of that face. The lowest in the same cell and on the same k-mesh is taken, unless one on another mesh, or in a smaller cell that tiles this one, is clearly lower. Any with more paired anions is passed over. The table's slab is run as it stands, in this cell and on this k-mesh, and here it's 1.31 J/m² lower than the search's own. So the work of separation, the substrate's bare levels and the dipole are that slab's. The bare film is the search's own, and may not be its lowest. The film is then joined to that slab again, as it is wherever under 0.5 J/m² of work is left. On that build the new cell ends 0.26 J/m² below the first, so it's reported, and its positions from the learned potential are that placing's. The single points of both bare slabs are then that build's too, as are the bulk runs that line the slabs up. HSE06's edges are from an earlier build, and keep the places that they have there against the middle of r²SCAN+rVV10's gap. Band edges are those of the unstrained bulk crystals in HSE06, plus any spin–orbit shift, lined up by the atoms' potentials in each slab's middle, and followed to the interface along any field there.", "check_against_measurements": {"summary": "The barriers were compared with published measurements on 249 pairs, whatever face was measured and with a pair's two barriers related by its measured gap, and were 0.45 eV off for electrons and 0.53 for holes (root mean square), with the largest misses on wide gaps. Their differences between two substrates under one metal beat predicting none, though for electrons only narrowly without the gaps of over 5 eV, but those between two metals on one substrate didn't: they were 0.44 eV off against 0.38, though 70% of those measured at 0.2 eV or more had the right sign. The works were compared with those of 62 pairs, mostly from liquid drops on ceramics or glass and then raised by 28% (the median by which the solid metals' calculated surface energies exceed their liquids' measured surface tensions), and were 0.76 J/m² too high on average, most of all on nitrides, SiC and diamond, and their differences were worse than predicting none (1.04 against 0.54 J/m²). The dipole is unchecked. Where two metals' barriers were calculated to differ by 0.65 eV or more, the measured difference was typically a third of that, so a ranking of metals is the calculation's, and may not hold in real contacts. The 25 electron barriers that were calculated at 0.6 eV or less, with 1.5 eV or more for holes, were 0.5 eV too low on average. About a fifth of the library was added after this comparison: most of its magnets, ordered alloys and semimetals, every crystal of over 24 atoms, and those with Pr, Nd or a noble gas. Eleven electron barriers with those metals, seven of them Cr's, were then 0.77 eV off, or 0.43 without Cr on BN, which was 2.2 eV too low. Three more were stopped unfinished.", "properties": {"electron barrier": {"bar": "missed, with an error in a change of substrate of 0.63 eV, against a bar of 0.40 and 1.31 for predicting no change", "least_change_taken_as_resolved": "0.65 eV"}, "hole barrier": {"bar": "missed, with an error in a change of substrate of 0.80 eV, against a bar of 0.40 and 1.71 for predicting no change", "least_change_taken_as_resolved": "0.8 eV"}}, "failed": {"a barrier's change between two metals on one substrate": "an error of 0.44 eV, against a bar of 0.40 and 0.38 for predicting no change", "work of separation": "an error in a change of 1.04 J/m², against a bar of 0.45 and 0.54 for predicting no change"}}, "known_limit": "Against measurements of liquid metals on crystals with a gap, this method's works of separation did worse than predicting no change. They are those of ideal, clean faces, and can be many times the measured ones, above all on diamond, SiC and nitrides. Our DFT code often warns that a k-mesh, which is shifted off Γ, lacks the crystal's symmetry. For 107 bulk crystals with that warning, the HSE06 gaps were within 0.1 eV of VASP's. Its effect on the slabs is untested.", "warnings": ["Nothing tests how far the two crystals would react in time, or whether this interface could be grown. Other faces, endings or oxygen contents can give very different values."], "caution": "Some of these results are doubtful; see the notes after them.", "substrate": {"formula": "SiO2", "space_group": "I-42d", "lattice_lengths_A": [4.886, 4.886, 7.298], "face": "(101)", "cells_in_the_ending": 2, "outer_planes_before_relaxing": "O, Si₂O₂ at 1.6 Å, O₂ at 2.0 Å, Si₂O₂ at 2.5 Å", "on_the_relaxed_bare_face": "each element's outermost atom lies at a depth of 0.0 Å for O and 1.2 Å for Si", "hse06_gap_eV": 7.83, "r2scan_rvv10_gap_without_spin_orbit_coupling_eV": 6.54, "spin_orbit_coupling_included": false, "bare_ionisation_energy_eV": 9.96, "bare_electron_affinity_eV": 2.14}, "film": {"formula": "Sb", "space_group": "R-3m", "lattice_lengths_A": [4.33, 4.33, 11.337], "face": "(0001)", "cells_in_the_ending": 1, "outer_planes_before_relaxing": "Sb, Sb at 1.5 Å", "note": "The lattice lengths are the unstrained crystal's, and the bare levels the strained film's.", "bare_work_function_eV": 4.25}, "fit": "8 cells of Sb(0001) on 6 of SiO₂(101), with [1-210] along [10-1], in 128.7 Å² and 244 atoms; the film is strained by +1.4% and −2.3% in the plane and +0.5% along its normal", "values": {"electron_barrier_eV": 2.01, "hole_barrier_eV": 5.82, "work_of_separation_J_per_m2": 0.13, "shortest_distance_across_A": 3.1, "interface_dipole_eV": 0.11}, "standard_errors": {}, "definitions": {"electron_barrier_eV": "The substrate's conduction edge less the Fermi level.", "hole_barrier_eV": "The Fermi level less the substrate's valence edge.", "work_of_separation_J_per_m2": "The energy to part the interface into two relaxed slabs, with the film still strained.", "shortest_distance_across_A": "The shortest distance between an atom of the substrate and one of the film.", "interface_dipole_eV": "How far joining raises the film's levels against the substrate's, from where a common vacuum level puts them."}, "search": ["the learned potential PET-MAD, with D3's dispersion, relaxed 32 placings of 2 pairs of endings, and has a work of separation of 1.24 J/m² for the first joined cell, against its own bare slabs", "SiO₂(101) is made neutral by a partly filled outer plane, and ends, before relaxing and in 2 cells of its face, in O, Si₂O₂ at 1.6 Å, O₂ at 2.0 Å, Si₂O₂ at 2.5 Å", "Sb ends, before relaxing and in one cell of its face, in Sb, Sb at 1.5 Å"], "other_endings": ["with SiO₂ ending in O, O at 0.4 Å, Si₂O at 0.9 Å, O₂ at 2.5 Å, the search's own cells rank 0.34 J/m² behind in the same DFT, and that pair was taken no further"], "bonding": "shortest distance across 3.10 Å (Sb–O, the film's atom first); contacts within 1.17 times their covalent radii and 0.7 Å of both atoms' shortest: none", "structure": {"cell_A": [[0.0, 8.782, 0.0], [-14.657, 0.0, 0.0], [0.0, 0.0, 50.4]], "symbols": "O Si Si O O O O O O Si Si O O Si Si O O O O O O Si Si O O Si Si O O O O O O Si Si O O Si Si O O O O O O Si Si O O Si Si O O O O O O Si Si O O Si Si O O O O O O Si Si O O Si Si O O O O O O Si Si O O Si Si O O O O O O Si Si O O Si Si O O O O O O Si Si O O Si Si O O O O O O Si Si O O Si Si O O O O O O Si Si O O Si Si O O O O O O Si Si O O Si Si O O O O O O Si Si O O Si Si O O O O O O Si Si O O Si Si O O O O O O Si Si O Sb Sb Sb Sb Sb Sb Sb Sb Sb Sb Sb Sb Sb Sb Sb Sb Sb Sb Sb Sb Sb Sb Sb Sb Sb Sb Sb Sb Sb Sb Sb Sb Sb Sb Sb Sb Sb Sb Sb Sb Sb Sb Sb Sb Sb Sb Sb Sb Sb Sb Sb Sb Sb Sb Sb Sb Sb Sb Sb Sb Sb Sb Sb Sb", "substrate_atoms": 180, "positions_from_the_learned_potential_A": [[-6.8, 2.51, 7.43], [-10.04, 6.59, 9.49], [-7.37, 2.22, 8.82], [-6.22, 5.54, 9.03], [-8.61, 1.14, 9.0], [-8.03, 3.58, 9.61], [-5.52, 8.09, 9.52], [-8.59, 6.15, 9.86], [-6.24, 1.76, 9.97], [-7.44, 4.97, 10.0], [-4.94, 0.84, 9.98], [-6.82, 5.14, 11.48], [-9.27, 0.66, 11.49], [-9.77, 0.63, 13.03], [-7.33, 5.02, 13.03], [-6.11, 8.36, 13.1], [-8.55, 3.97, 13.1], [-7.86, 6.46, 13.53], [-5.41, 2.07, 13.53], [-8.55, 0.16, 13.97], [-6.11, 4.56, 13.97], [-7.33, 7.9, 14.04], [-4.89, 3.5, 14.04], [-6.8, 7.82, 15.56], [-9.24, 3.43, 15.56], [-9.77, 3.35, 17.09], [-7.33, 7.74, 17.09], [-6.11, 2.3, 17.16], [-8.55, 6.69, 17.16], [-7.86, 0.39, 17.59], [-5.41, 4.78, 17.59], [-8.55, 2.88, 18.03], [-6.11, 7.27, 18.03], [-7.33, 1.83, 18.1], [-4.89, 6.22, 18.1], [-6.8, 1.75, 19.62], [-9.24, 6.14, 19.62], [-9.77, 6.06, 21.15], [-7.33, 1.67, 21.15], [-6.11, 5.01, 21.22], [-8.55, 0.62, 21.22], [-7.86, 3.11, 21.65], [-5.41, 7.5, 21.65], [-8.56, 5.6, 22.09], [-6.09, 1.21, 22.09], [-7.33, 4.57, 22.17], [-4.89, 0.14, 22.17], [-6.75, 4.73, 23.67], [-9.32, 8.64, 23.69], [-9.14, 7.7, 25.0], [-7.1, 2.97, 26.16], [-5.31, 6.48, 25.16], [-8.09, 2.32, 24.98], [-6.96, 4.59, 26.17], [-4.27, 0.03, 26.19], [-7.74, 6.91, 24.95], [-5.65, 2.29, 26.15], [-6.71, 5.68, 24.99], [-4.18, 1.66, 26.16], [-8.09, 2.32, 27.33], [-1.91, 2.51, 7.43], [-5.15, 6.59, 9.49], [-2.48, 2.22, 8.82], [-1.34, 5.54, 9.03], [-3.72, 1.14, 9.0], [-3.14, 3.58, 9.61], [-0.63, 8.09, 9.52], [-3.71, 6.15, 9.86], [-1.35, 1.76, 9.97], [-2.56, 4.97, 10.0], [-0.05, 0.84, 9.98], [-1.93, 5.14, 11.48], [-4.38, 0.66, 11.49], [-4.89, 0.63, 13.03], [-2.44, 5.02, 13.03], [-1.22, 8.36, 13.1], [-3.66, 3.97, 13.1], [-2.97, 6.46, 13.53], [-0.53, 2.07, 13.53], [-3.66, 0.16, 13.97], [-1.22, 4.56, 13.97], [-2.44, 7.9, 14.04], [0.0, 3.5, 14.04], [-1.92, 7.82, 15.56], [-4.36, 3.43, 15.56], [-4.89, 3.35, 17.09], [-2.44, 7.74, 17.09], [-1.22, 2.3, 17.16], [-3.66, 6.69, 17.16], [-2.97, 0.39, 17.59], [-0.53, 4.78, 17.59], [-3.66, 2.88, 18.03], [-1.22, 7.27, 18.03], [-2.44, 1.83, 18.1], [0.0, 6.22, 18.1], [-1.92, 1.75, 19.62], [-4.36, 6.14, 19.62], [-4.89, 6.06, 21.15], [-2.44, 1.67, 21.15], [-1.22, 5.01, 21.22], [-3.66, 0.62, 21.22], [-2.97, 3.11, 21.65], [-0.53, 7.5, 21.65], [-3.68, 5.6, 22.09], [-1.21, 1.21, 22.09], [-2.44, 4.57, 22.17], [-0.0, 0.14, 22.17], [-1.87, 4.73, 23.67], [-4.44, 8.64, 23.69], [-4.26, 7.7, 25.0], [-2.22, 2.97, 26.16], [-0.42, 6.48, 25.16], [-3.2, 2.32, 24.98], [-2.08, 4.59, 26.17], [-14.04, 0.03, 26.19], [-2.85, 6.91, 24.95], [-0.76, 2.29, 26.15], [-1.82, 5.68, 24.99], [-13.95, 1.66, 26.16], [-3.2, 2.32, 27.33], [-11.68, 2.51, 7.43], [-0.27, 6.59, 9.49], [-12.25, 2.22, 8.82], [-11.11, 5.54, 9.03], [-13.49, 1.14, 9.0], [-12.92, 3.58, 9.61], [-10.41, 8.09, 9.52], [-13.48, 6.15, 9.86], [-11.12, 1.76, 9.97], [-12.33, 4.97, 10.0], [-9.82, 0.84, 9.98], [-11.7, 5.14, 11.48], [-14.15, 0.66, 11.49], [0.0, 0.63, 13.03], [-12.21, 5.02, 13.03], [-10.99, 8.36, 13.1], [-13.44, 3.97, 13.1], [-12.74, 6.46, 13.53], [-10.3, 2.07, 13.53], [-13.44, 0.16, 13.97], [-10.99, 4.56, 13.97], [-12.21, 7.9, 14.04], [-9.77, 3.5, 14.04], [-11.69, 7.82, 15.56], [-14.13, 3.43, 15.56], [0.0, 3.35, 17.09], [-12.21, 7.74, 17.09], [-10.99, 2.3, 17.16], [-13.44, 6.69, 17.16], [-12.74, 0.39, 17.59], [-10.3, 4.78, 17.59], [-13.44, 2.88, 18.03], [-10.99, 7.27, 18.03], [-12.21, 1.83, 18.1], [-9.77, 6.22, 18.1], [-11.69, 1.75, 19.62], [-14.13, 6.14, 19.62], [0.0, 6.06, 21.15], [-12.21, 1.67, 21.15], [-10.99, 5.01, 21.22], [-13.44, 0.62, 21.22], [-12.74, 3.11, 21.65], [-10.3, 7.5, 21.65], [-13.45, 5.6, 22.09], [-10.98, 1.21, 22.09], [-12.21, 4.57, 22.17], [-9.77, 0.14, 22.17], [-11.64, 4.73, 23.67], [-14.21, 8.64, 23.69], [-14.03, 7.7, 25.0], [-11.99, 2.97, 26.16], [-10.19, 6.48, 25.16], [-12.97, 2.32, 24.98], [-11.85, 4.59, 26.17], [-9.16, 0.03, 26.19], [-12.63, 6.91, 24.95], [-10.53, 2.29, 26.15], [-11.59, 5.68, 24.99], [-9.06, 1.66, 26.16], [-12.97, 2.32, 27.33], [-4.63, 5.77, 42.97], [-5.83, 7.97, 41.46], [-6.99, 5.77, 39.12], [-8.18, 7.97, 37.61], [-5.76, 7.97, 35.34], [-6.96, 5.77, 33.82], [-4.46, 5.77, 31.5], [-5.66, 7.97, 29.97], [-8.3, 3.57, 42.97], [-9.49, 5.77, 41.46], [-10.65, 3.58, 39.12], [-11.84, 5.77, 37.61], [-9.42, 5.77, 35.34], [-10.62, 3.58, 33.82], [-8.12, 3.58, 31.5], [-9.33, 5.77, 29.97], [-4.63, 1.38, 42.97], [-5.83, 3.58, 41.46], [-6.99, 1.38, 39.12], [-8.18, 3.58, 37.61], [-5.76, 3.58, 35.34], [-6.96, 1.38, 33.82], [-4.46, 1.38, 31.5], [-5.66, 3.58, 29.97], [-8.3, 7.97, 42.97], [-9.49, 1.38, 41.46], [-10.65, 7.97, 39.12], [-11.84, 1.38, 37.61], [-9.42, 1.38, 35.34], [-10.62, 7.97, 33.82], [-8.12, 7.97, 31.5], [-9.33, 1.38, 29.97], [-11.96, 5.77, 42.97], [-13.15, 7.97, 41.46], [-14.32, 5.77, 39.12], [-0.85, 7.97, 37.61], [-13.08, 7.97, 35.34], [-14.29, 5.77, 33.82], [-11.79, 5.77, 31.5], [-12.99, 7.97, 29.97], [-0.97, 3.57, 42.97], [-2.16, 5.77, 41.46], [-3.32, 3.58, 39.12], [-4.51, 5.77, 37.61], [-2.09, 5.77, 35.34], [-3.29, 3.58, 33.82], [-0.8, 3.58, 31.5], [-2.0, 5.77, 29.97], [-11.96, 1.38, 42.97], [-13.15, 3.58, 41.46], [-14.32, 1.38, 39.12], [-0.85, 3.58, 37.61], [-13.08, 3.58, 35.34], [-14.29, 1.38, 33.82], [-11.79, 1.38, 31.5], [-12.99, 3.58, 29.97], [-0.97, 7.97, 42.97], [-2.16, 1.38, 41.46], [-3.32, 7.97, 39.12], [-4.51, 1.38, 37.61], [-2.09, 1.38, 35.34], [-3.29, 7.97, 33.82], [-0.8, 7.97, 31.5], [-2.0, 1.38, 29.97]], "relaxed_positions_A": [[-6.8, 2.51, 7.43], [-10.04, 6.59, 9.49], [-7.37, 2.22, 8.82], [-6.22, 5.54, 9.03], [-8.61, 1.14, 9.0], [-8.03, 3.58, 9.61], [-5.52, 8.09, 9.52], [-8.59, 6.15, 9.86], [-6.24, 1.76, 9.97], [-7.44, 4.97, 10.0], [-4.94, 0.84, 9.98], [-6.82, 5.14, 11.48], [-9.27, 0.66, 11.49], [-9.77, 0.63, 13.03], [-7.33, 5.02, 13.03], [-6.11, 8.36, 13.1], [-8.55, 3.97, 13.1], [-7.86, 6.46, 13.53], [-5.41, 2.07, 13.53], [-8.55, 0.16, 13.97], [-6.11, 4.56, 13.97], [-7.33, 7.9, 14.04], [-4.89, 3.5, 14.04], [-6.8, 7.82, 15.56], [-9.24, 3.43, 15.56], [-9.77, 3.35, 17.09], [-7.33, 7.74, 17.09], [-6.11, 2.3, 17.16], [-8.55, 6.69, 17.16], [-7.86, 0.39, 17.59], [-5.41, 4.78, 17.59], [-8.55, 2.88, 18.03], [-6.11, 7.27, 18.03], [-7.33, 1.83, 18.1], [-4.89, 6.22, 18.1], [-6.8, 1.75, 19.62], [-9.24, 6.14, 19.62], [-9.77, 6.06, 21.15], [-7.33, 1.67, 21.15], [-6.11, 5.01, 21.22], [-8.55, 0.62, 21.22], [-7.86, 3.11, 21.65], [-5.41, 7.5, 21.65], [-8.56, 5.6, 22.09], [-6.09, 1.21, 22.09], [-7.33, 4.57, 22.17], [-4.89, 0.14, 22.17], [-6.74, 4.74, 23.67], [-9.34, 8.64, 23.7], [-9.14, 7.69, 25.0], [-7.09, 2.98, 26.11], [-5.3, 6.48, 25.16], [-8.11, 2.33, 24.95], [-6.96, 4.6, 26.16], [-4.25, 0.04, 26.18], [-7.73, 6.92, 24.93], [-5.65, 2.3, 26.03], [-6.7, 5.7, 24.98], [-4.18, 1.67, 26.11], [-8.05, 2.33, 27.29], [-1.91, 2.51, 7.43], [-5.15, 6.59, 9.49], [-2.48, 2.22, 8.82], [-1.34, 5.54, 9.03], [-3.72, 1.14, 9.0], [-3.14, 3.58, 9.61], [-0.63, 8.09, 9.52], [-3.71, 6.15, 9.86], [-1.35, 1.76, 9.97], [-2.56, 4.97, 10.0], [-0.05, 0.84, 9.98], [-1.93, 5.14, 11.48], [-4.38, 0.66, 11.49], [-4.89, 0.63, 13.03], [-2.44, 5.02, 13.03], [-1.22, 8.36, 13.1], [-3.66, 3.97, 13.1], [-2.97, 6.46, 13.53], [-0.53, 2.07, 13.53], [-3.66, 0.16, 13.97], [-1.22, 4.56, 13.97], [-2.44, 7.9, 14.04], [0.0, 3.5, 14.04], [-1.92, 7.82, 15.56], [-4.36, 3.43, 15.56], [-4.89, 3.35, 17.09], [-2.44, 7.74, 17.09], [-1.22, 2.3, 17.16], [-3.66, 6.69, 17.16], [-2.97, 0.39, 17.59], [-0.53, 4.78, 17.59], [-3.66, 2.88, 18.03], [-1.22, 7.27, 18.03], [-2.44, 1.83, 18.1], [0.0, 6.22, 18.1], [-1.92, 1.75, 19.62], [-4.36, 6.14, 19.62], [-4.89, 6.06, 21.15], [-2.44, 1.67, 21.15], [-1.22, 5.01, 21.22], [-3.66, 0.62, 21.22], [-2.97, 3.11, 21.65], [-0.53, 7.5, 21.65], [-3.68, 5.6, 22.09], [-1.21, 1.21, 22.09], [-2.44, 4.57, 22.16], [0.0, 0.14, 22.17], [-1.87, 4.73, 23.67], [-4.44, 8.65, 23.69], [-4.25, 7.7, 24.99], [-2.21, 2.98, 26.15], [-0.41, 6.46, 25.14], [-3.16, 2.3, 24.96], [-2.08, 4.6, 26.17], [-14.07, 0.02, 26.18], [-2.84, 6.93, 24.94], [-0.76, 2.3, 26.2], [-1.82, 5.69, 24.98], [-13.96, 1.64, 26.16], [-3.25, 2.38, 27.3], [-11.68, 2.51, 7.43], [-0.27, 6.59, 9.49], [-12.25, 2.22, 8.82], [-11.11, 5.54, 9.03], [-13.49, 1.14, 9.0], [-12.92, 3.58, 9.61], [-10.41, 8.09, 9.52], [-13.48, 6.15, 9.86], [-11.12, 1.76, 9.97], [-12.33, 4.97, 10.0], [-9.82, 0.84, 9.98], [-11.7, 5.14, 11.48], [-14.15, 0.66, 11.49], [0.0, 0.63, 13.03], [-12.21, 5.02, 13.03], [-10.99, 8.36, 13.1], [-13.44, 3.97, 13.1], [-12.74, 6.46, 13.53], [-10.3, 2.07, 13.53], [-13.44, 0.16, 13.97], [-10.99, 4.56, 13.97], [-12.21, 7.9, 14.04], [-9.77, 3.5, 14.04], [-11.69, 7.82, 15.56], [-14.13, 3.43, 15.56], [0.0, 3.35, 17.09], [-12.21, 7.74, 17.09], [-10.99, 2.3, 17.16], [-13.44, 6.69, 17.16], [-12.74, 0.39, 17.59], [-10.3, 4.78, 17.59], [-13.44, 2.88, 18.03], [-10.99, 7.27, 18.03], [-12.21, 1.83, 18.1], [-9.77, 6.22, 18.1], [-11.69, 1.75, 19.62], [-14.13, 6.14, 19.62], [0.0, 6.06, 21.15], [-12.21, 1.67, 21.15], [-10.99, 5.01, 21.22], [-13.44, 0.62, 21.22], [-12.74, 3.11, 21.65], [-10.3, 7.5, 21.65], [-13.45, 5.6, 22.09], [-10.98, 1.21, 22.09], [-12.21, 4.57, 22.17], [-9.77, 0.14, 22.17], [-11.64, 4.73, 23.68], [-14.2, 8.64, 23.69], [-14.02, 7.69, 24.99], [-11.99, 2.95, 26.14], [-10.18, 6.47, 25.17], [-13.0, 2.32, 24.97], [-11.86, 4.57, 26.18], [-9.14, 0.03, 26.19], [-12.62, 6.92, 24.96], [-10.53, 2.29, 26.13], [-11.59, 5.68, 25.0], [-9.05, 1.66, 26.15], [-12.94, 2.26, 27.31], [-4.63, 5.77, 42.99], [-5.83, 7.97, 41.49], [-6.99, 5.78, 39.14], [-8.18, 7.97, 37.64], [-5.76, 7.97, 35.36], [-6.96, 5.78, 33.84], [-4.47, 5.77, 31.47], [-5.68, 7.97, 29.93], [-8.3, 3.58, 42.99], [-9.49, 5.78, 41.49], [-10.65, 3.58, 39.14], [-11.84, 5.78, 37.64], [-9.42, 5.78, 35.36], [-10.62, 3.58, 33.85], [-8.13, 3.57, 31.47], [-9.36, 5.77, 29.98], [-4.63, 1.38, 42.99], [-5.83, 3.58, 41.49], [-6.99, 1.38, 39.14], [-8.18, 3.58, 37.64], [-5.76, 3.58, 35.36], [-6.96, 1.38, 33.84], [-4.45, 1.38, 31.45], [-5.67, 3.58, 29.93], [-8.3, 7.97, 42.99], [-9.49, 1.38, 41.49], [-10.65, 7.97, 39.14], [-11.84, 1.38, 37.64], [-9.42, 1.39, 35.36], [-10.62, 7.98, 33.85], [-8.12, 7.95, 31.5], [-9.41, 1.36, 30.03], [-11.96, 5.77, 42.99], [-13.15, 7.97, 41.49], [-14.32, 5.78, 39.14], [-0.85, 7.97, 37.64], [-13.08, 7.97, 35.36], [-14.28, 5.77, 33.85], [-11.77, 5.82, 31.59], [-12.99, 7.98, 30.03], [-0.97, 3.58, 42.99], [-2.16, 5.78, 41.49], [-3.32, 3.58, 39.14], [-4.51, 5.78, 37.64], [-2.09, 5.78, 35.36], [-3.3, 3.58, 33.84], [-0.81, 3.59, 31.56], [-1.98, 5.77, 29.99], [-11.96, 1.38, 42.99], [-13.15, 3.58, 41.49], [-14.32, 1.38, 39.14], [-0.85, 3.58, 37.64], [-13.08, 3.58, 35.36], [-14.29, 1.38, 33.85], [-11.82, 1.39, 31.59], [-12.99, 3.65, 30.09], [-0.97, 7.97, 42.99], [-2.16, 1.38, 41.49], [-3.32, 7.97, 39.14], [-4.51, 1.38, 37.64], [-2.09, 1.39, 35.36], [-3.29, 7.97, 33.84], [-0.79, 7.94, 31.57], [-1.93, 1.35, 30.02]], "largest_force_eV_per_A": 0.016}, "notes_on_the_results": {"warnings": ["Alone, the slab of SiO₂ has states deep in its gap, as a face that isn't fully reconstructed does. Its bare levels, the dipole and the work may therefore be far from a real surface's, and so may the line-up where the crystals hardly bond.", "Sb has few states at its Fermi level, which its faces, strain or doping can therefore move, and it's calculated without spin–orbit coupling.", "The joined cell has rearranged, moving an atom of Si in SiO₂ by 2.1 Å, and another search could end elsewhere.", "Alone, the slab of SiO₂ has rearranged, moving an atom of Si by 2.1 Å, much as in the joined cell. Its bare levels are that slab's, and the work is measured against it.", "The comparison with measurements had each search's own bare slabs and joined cell, so it doesn't test a work that is found this way."]}, "run_times": ["structure search with the learned potential PET-MAD and D3 (244 atoms): 1,132 s on 16 vCPUs (AMD EPYC).", "r²SCAN+rVV10 potentials and edges of a bulk crystal in our DFT code (6 atoms): 6 s on 16 vCPUs (AMD EPYC).", "HSE06 band edges of a bulk crystal in our DFT code (6 atoms): 8 s on 16 vCPUs (AMD EPYC).", "r²SCAN+rVV10 relaxation of a slab in our DFT code, 5 runs (64 to 244 atoms): 94 to 1,538 s each on 16 vCPUs (Intel Xeon).", "r²SCAN+rVV10 single point of a slab in our DFT code, 4 runs (180 to 244 atoms): 209 to 1,351 s each on 60 vCPUs (AMD EPYC, Intel Xeon).", "r²SCAN+rVV10 single point of a slab in our DFT code (64 atoms): 191 s on 16 vCPUs (Intel Xeon).", "r²SCAN+rVV10 single point of the table's slab in our DFT code (180 atoms): 316 s on 60 vCPUs (Intel Xeon).", "r²SCAN+rVV10 single point of a slab in our DFT code, 2 runs (244 atoms): 526 to 546 s each on 60 vCPUs (AMD EPYC, Intel Xeon).", "r²SCAN+rVV10 single point of a slab in our DFT code (180 atoms): 76 s on 32 vCPUs (AMD EPYC).", "r²SCAN+rVV10 single point of a slab in our DFT code (64 atoms): 141 s on 16 vCPUs (AMD EPYC).", "potentials and band edges of a bulk crystal in our DFT code, in r²SCAN+rVV10 (6 atoms): 9 s on 16 vCPUs (AMD EPYC).", "search of a film's placings with the learned potential PET-MAD and D3 (244 atoms): 181 s on 16 vCPUs (AMD EPYC).", "r²SCAN+rVV10 relaxation of a slab in our DFT code (244 atoms): 303 s on 32 vCPUs (AMD EPYC).", "HSE06 band edges of SiO₂, at listed points and over the zone, in our DFT code (6 atoms): 9 s on 16 vCPUs (AMD EPYC)."]}